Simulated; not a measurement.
{"reaction": "YCl3 + H2O2 → Y(OOH)Cl2 + HCl", "what": "Protolysis in the gas: the OOH of H2O2 takes the place of Cl on Y, and that leaves with its H.", "about": "One reaction of two uncharged molecules in the gas. The first is a precursor for atomic layer or chemical vapour deposition, a fragment of one or the product of its earlier exchanges, and the other a co-reactant, etchant, by-product or radical that it may meet. Such reactions run where doses overlap, and are only analogues of those on a surface. The reaction was listed by rule, so the same pair may react faster in another way, and its molecules may never have been made. Each is taken as a monomer, though some, such as BH3 and many of Al's, dimerise. Formulas show which atoms are joined, and no multiple bonds.", "method": {"program": "PySCF 2.15.1, in Gaussian basis sets with density fitting. Elements beyond Kr have scalar-relativistic core potentials, and lighter ones no relativity.", "search": "The learned potential OrbMol-v2 searched each molecule's shapes, conformers and spins. It sought the path from random guesses with the bonds half made, and by drawing the free molecules together, and followed each saddle down on both sides. Isomers of one complex are taken to interconvert freely.", "structures": "The lowest few forms of each molecule and the lowest path's saddles were relaxed in ωB97X-D3(BJ), in def2-TZVP with def2-SVP on C and H. So were that path's intermediates, and the reactants' complex and the deepest one where the potential binds them by over 34 kJ/mol, in one whole spin. That functional also gave the harmonic vibrations (by finite differences), the dipoles, the Mayer bond orders and the Hirshfeld charges, whose free atoms are spherical, spin-restricted Hartree–Fock ones.", "energies": "Single points on those structures in def2-TZVPD, with no counterpoise correction. ωB97M-V is the main method, and each molecule has the spin that is lowest in it. Open shells are unrestricted, and so is a singlet saddle, pair's complex or molecule with a partly filled d shell, where ωB97X-D3(BJ) finds that lower. Those states were tested for stability only in that functional, from which the others start. The d⁰ molecules of Cr, Ru and Os were tested too, unless a doubt says otherwise, but are taken as open shells only where all four functionals prefer that by 8 kJ/mol or more, since exact exchange favours it. Other singlet molecules are restricted and untested. r²SCAN has no exact exchange, and usually puts barriers too low. Spin–orbit coupling is left out, but for the levels of free O, OH and halogen atoms, which are from separate first-order PBE0 runs in our DFT code.", "CCSD(T)": "On restricted Hartree–Fock orbitals with a frozen core, in def2-TZVPP, plus MP2's change on going to def2-QZVPP. It isn't extrapolated to a complete basis. Transition metals' outer s and p shells, and the d shells of Ga to Br and In to I, are correlated in these valence bases with no counterpoise correction, which overbinds their saddles and complexes (by up to 26 kJ/mol, or 39%, in a few tests in MP2).", "thermal_terms": "Ideal gases at 1 bar, of rigid rotors with unscaled harmonic vibrations, each in one conformer. The entropy of modes under about 100 cm⁻¹ is damped by Grimme's formula. All the methods share these terms.", "rates": "Transition-state theory from the free reactants over each saddle, with Eckart's tunnelling. That is in series with their meeting, as hard spheres 5 Å across, and with the products' parting, by detailed balance with such a meeting (or for a single product, with its falling apart at kT/h). They're forward rates, in the limit of high pressure, with any complex in a steady state. An error of 10 kJ/mol changes one eightfold at 300 °C. The shared entropies' error can be tenfold too, and isn't in the spread."}, "known_errors": ["Against measurements on small molecules, ωB97M-V missed three of our five marks. Its reaction enthalpies are off by 7 kJ/mol on average (8%) in 27 cases with no transition metal, which passed, and by 20 (24%) in 14 with one, which missed. Its 16 rates of abstraction are off threefold on average, which passed. Its 12 other rates are off twentyfold, and their changes between like cases by 106%, which missed. The worst are its only two of transition metals: Ti(NMe2)4 with NH3 is ten million times too slow, for no known reason, and Fe(CO)4 with H2, which changes spin, 20,000 times too fast. Its 20 activation energies are off by 7 kJ/mol (42%), which missed. In that order CCSD(T), which lacks that Ti case, is off by 6%, 16%, elevenfold, eightfold and 21%. Four more cases have no calculated rate. Nearly all the rates are of silanes and germanes, and none is of Mo, W, Ru, Rh or Ir, nor of an exchange between centres, a silylation, an addition to an oxo or a transfer of O.", "In 47 random cases with a rate, most of them small, a separate search from other random starts gave one over ten times higher in 1 (2%), by 300,000 times, and over ten times lower in 2.", "DFT refines only the potential's lowest saddle for a stage, unless that fails. "], "molecules": {"YCl3": {"spin": "singlet", "reacting_bonds": ["Y–Cl 2.43 Å, order 1.02"], "charges_e": ["Y +0.87"], "dipole_D": 0.06, "symmetry_number": 6}, "H2O2": {"spin": "singlet", "reacting_bonds": ["H–O 0.97 Å, order 0.98"], "dipole_D": 1.85, "symmetry_number": 2}, "Y(OOH)Cl2": {"spin": "singlet", "reacting_bonds": ["Y–O 2.11 Å, order 0.72; summed over that group's 2 donor atoms, 1.11"], "charges_e": ["Y +0.85"], "dipole_D": 2.78, "symmetry_number": 1}, "HCl": {"spin": "singlet", "reacting_bonds": ["H–Cl 1.28 Å, order 0.99"], "dipole_D": 1.26, "symmetry_number": 1}}, "reaction_enthalpy_at_298_K_kJ_mol": {"ωB97M-V": 1.9, "PW6B95-D3(BJ)": 3.5, "PBE0-D3(BJ)": 7.5, "r²SCAN-D4": -1.4, "CCSD(T)": -3.6, "range": "11.1 kJ/mol, of values near zero", "signs": "differ"}, "of_which_zero_point_kJ_mol": -9.8, "reaction_entropy_at_298_K_J_mol_K": -8.2, "ωB97M-V_reaction_free_energy_at_1_bar_kJ_mol": {"100 °C": 5.1, "200 °C": 5.8, "300 °C": 6.4, "400 °C": 6.8}, "paths": [{"whole_spin": "singlet", "tries": 64, "path": "The lowest found. A lower one may exist.", "stages": [{"no_barrier": "On the potential the free products can fall together into the reactants' complex with no barrier. ωB97X-D3(BJ) single points at 20 places on that approach, from +1 to -144 kJ/mol over those molecules in their lowest spins, show none over 4 kJ/mol, though one between two of them wouldn't show, and that functional and basis tend to bind more than ωB97M-V does."}], "lowest_complexes_found": [{"what": "the reactants' complex", "enthalpy_over_the_free_reactants_at_298_K_kJ_mol": {"ωB97M-V": -111.5, "PW6B95-D3(BJ)": -105.7, "PBE0-D3(BJ)": -105.9, "r²SCAN-D4": -113.8, "range": "8.1 kJ/mol, 7% of their mean size", "signs": "agree"}, "entropy_at_298_K_J_mol_K": -140.2, "parting": ["Y–Cl 2.48 Å, order 0.90", "H–O 0.98 Å, order 0.92"], "forming": ["Y–O 2.42 Å, order 0.21; summed over that group's 2 donor atoms, 0.39", "H–Cl 2.62 Å, order 0.04"], "charge_on_the_first_reactants_atoms_e": -0.32}]}], "rates": {"no_saddle": "The methods enter only by the reaction's free energy, so their agreement says nothing of the rate's error.", "°C": [100, 200, 300, 400], "log10_rate_constant_cm3_per_molecule_and_s": {"ωB97M-V": [-10.2, -10.1, -10.0, -9.9], "PW6B95-D3(BJ)": [-10.4, -10.2, -10.1, -10.0], "PBE0-D3(BJ)": [-10.9, -10.6, -10.4, -10.3], "r²SCAN-D4": [-9.8, -9.8, -9.8, -9.7], "CCSD(T)": [-9.7, -9.7, -9.6, -9.6], "range": [1.2, 0.9, 0.8, 0.7]}, "ωB97M-V_log10_chance_per_collision": [-0.8, -0.7, -0.7, -0.6], "ωB97M-V_limited_at_300_°C_by": "the products' parting, so this is only a ceiling, and the need to line up can make the real rate far lower"}, "run_times": ["search over shapes, conformers and spins, with the learned potential OrbMol-v2, 4 runs (2 to 6 atoms): 10 to 23 s each on 4 vCPUs (AMD EPYC).", "ωB97X-D3(BJ) relaxations and vibrations, and single points in four functionals, in PySCF, 2 runs (4 to 6 atoms): 78 to 163 s each on 8 vCPUs (AMD EPYC).", "ωB97X-D3(BJ) relaxations and vibrations, and single points in four functionals, in PySCF, 2 runs (2 to 4 atoms): 8 to 23 s each on 4 vCPUs (AMD EPYC).", "search for a reaction's path, with the learned potential OrbMol-v2 (8 atoms): 104 s on 16 vCPUs (Intel Xeon).", "ωB97X-D3(BJ) single points along a path, in PySCF (8 atoms): 164 s on 8 vCPUs (Intel Xeon).", "ωB97X-D3(BJ) relaxation of a complex, its vibrations, and single points in four functionals, in PySCF (8 atoms): 517 s on 8 vCPUs (Intel Xeon).", "CCSD(T) in a triple-zeta basis, and MP2 in that and a quadruple-zeta one, in PySCF, 2 runs (4 to 6 atoms): 117 to 407 s each on 8 vCPUs (AMD EPYC).", "CCSD(T) in a triple-zeta basis, and MP2 in that and a quadruple-zeta one, in PySCF, 2 runs (2 to 4 atoms): 4 to 10 s each on 4 vCPUs (AMD EPYC)."]}